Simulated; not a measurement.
{"material": "Pnma Cr₃C(010) on P6₃/m AcCl₃(10-10)", "family": "metals on semiconductors and insulators", "design": {"substrate": "AcCl3", "film": "Cr3C", "fit": 1}, "method": "One abrupt interface between two stoichiometric slabs in vacuum, at 0 K, with the film strained to the substrate. Indices are on the axes of each space group's standard setting. Each crystal was relaxed beforehand in r²SCAN+rVV10 in VASP. The learned potential PET-MAD ranked its faces and endings, and with D3 chose the arrangement, and but for magnetic metals and some other magnets set the film's thinning and inner displacements and each slab's far face, which DFT holds as they are. r²SCAN+rVV10 in our DFT code (PAW, 480 eV, dipole correction) relaxed up to 6 Å on each side of the interface, and the same atoms of each slab alone, for up to three pairs of endings. The values are those of the pair with the highest work of separation less the cost of its two cuts, which is the potential's less what the bare slabs gain in DFT. Band edges are those of the unstrained bulk crystals in HSE06, plus any spin–orbit shift from r²SCAN in VASP, lined up by the atoms' potentials in each slab's middle, and followed to the interface along any field there.", "check_against_measurements": {"summary": "The barriers were compared with published measurements on 249 pairs, whatever face was measured and with a pair's two barriers related by its measured gap, and were 0.45 eV off for electrons and 0.53 for holes (root mean square), with the largest misses on wide gaps. Their differences between two substrates under one metal beat predicting none, though for electrons only narrowly without the gaps of over 5 eV, but those between two metals on one substrate didn't: they were 0.44 eV off against 0.38, though 70% of those measured at 0.2 eV or more had the right sign. The works were compared with those of 62 pairs, mostly from liquid drops on ceramics or glass and then raised by 28% (the median by which the solid metals' calculated surface energies exceed their liquids' measured surface tensions), and were 0.76 J/m² too high on average, most of all on nitrides, SiC and diamond, and their differences were worse than predicting none (1.04 against 0.54 J/m²). The dipole is unchecked. Where two metals' barriers were calculated to differ by 0.65 eV or more, the measured difference was typically a third of that, so a ranking of metals is the calculation's, and may not hold in real contacts. The 25 electron barriers that were calculated at 0.6 eV or less, with 1.5 eV or more for holes, were 0.5 eV too low on average. About a fifth of the library was added after this comparison: most of its magnets, ordered alloys and semimetals, every crystal of over 24 atoms, and those with Pr, Nd or a noble gas. Eleven electron barriers with those metals, seven of them Cr's, were then 0.77 eV off, or 0.43 without Cr on BN, which was 2.2 eV too low. Three more were stopped unfinished.", "properties": {"electron barrier": {"bar": "missed, with an error in a change of substrate of 0.63 eV, against a bar of 0.40 and 1.31 for predicting no change", "least_change_taken_as_resolved": "0.65 eV"}, "hole barrier": {"bar": "missed, with an error in a change of substrate of 0.80 eV, against a bar of 0.40 and 1.71 for predicting no change", "least_change_taken_as_resolved": "0.8 eV"}}, "failed": {"a barrier's change between two metals on one substrate": "an error of 0.44 eV, against a bar of 0.40 and 0.38 for predicting no change", "work of separation": "an error in a change of 1.04 J/m², against a bar of 0.45 and 0.54 for predicting no change"}}, "known_limit": "Against measurements of liquid metals on crystals with a gap, this method's works of separation did worse than predicting no change. They are those of ideal, clean faces, and can be many times the measured ones, above all on diamond, SiC and nitrides.", "warnings": ["Nothing tests how far the two crystals would react in time, or whether this interface could be grown. Other faces, endings or oxygen contents can give very different values."], "substrate": {"formula": "AcCl3", "space_group": "P6_3/m", "lattice_lengths_A": [7.61, 7.61, 4.552], "face": "(10-10)", "cells_in_the_ending": 1, "outer_planes_before_relaxing": "Cl, AcCl at 1.5 Å, Cl at 2.0 Å", "on_the_relaxed_bare_face": "each element's outermost atom lies at a depth of 0.0 Å for Cl and 1.7 Å for Ac", "hse06_gap_eV": 6.28, "r2scan_rvv10_gap_without_spin_orbit_coupling_eV": 5.55, "spin_orbit_coupling_included": true, "bare_ionisation_energy_eV": 8.66, "bare_electron_affinity_eV": 2.38}, "film": {"formula": "Cr3C", "space_group": "Pnma", "lattice_lengths_A": [5.187, 6.558, 4.47], "face": "(010)", "cells_in_the_ending": 1, "outer_planes_before_relaxing": "Cr₂, Cr₂ at 0.7 Å, Cr₂C₂ at 2.0 Å", "on_the_relaxed_bare_face": "each element's outermost atom lies at a depth of 0.0 Å for Cr and 1.9 Å for C", "note": "The lattice lengths are the unstrained crystal's, and the bare levels the strained film's.", "bare_work_function_eV": 4.41}, "fit": "3 cells of Cr₃C(010) on 2 of AcCl₃(10-10), with [001] along [0001], in 69.3 Å² and 144 atoms; the film is strained by +1.8% and −2.2% in the plane and +0.0% along its normal", "values": {"electron_barrier_eV": 1.61, "hole_barrier_eV": 4.66, "work_of_separation_J_per_m2": 1.06, "shortest_distance_across_A": 2.31, "interface_dipole_eV": 0.42}, "standard_errors": {}, "definitions": {"electron_barrier_eV": "The substrate's conduction edge less the Fermi level.", "hole_barrier_eV": "The Fermi level less the substrate's valence edge.", "work_of_separation_J_per_m2": "The energy to part the interface into two relaxed slabs, with the film still strained.", "shortest_distance_across_A": "The shortest distance between an atom of the substrate and one of the film.", "interface_dipole_eV": "How far joining raises the film's levels against the substrate's, from where a common vacuum level puts them."}, "search": ["the learned potential PET-MAD, with D3's dispersion, relaxed 48 placings of 3 pairs of endings, and has a work of separation of 1.39 J/m² for this one", "AcCl₃ ends, before relaxing and in one cell of its face, in Cl, AcCl at 1.5 Å, Cl at 2.0 Å", "Cr₃C ends, before relaxing and in one cell of its face, in Cr₂, Cr₂ at 0.7 Å, Cr₂C₂ at 2.0 Å"], "other_endings": ["in the same DFT with Cr₃C ending in Cr₂, Cr₂C₂ at 1.3 Å, Cr₂ at 2.6 Å, which ranks 0.30 J/m² behind: electron barrier 1.74 eV, hole barrier 4.54 eV, dipole +0.21 eV and work of separation 0.97 J/m², with a bare work function of 4.33 eV for Cr₃C and Cr–Cl nearest across (its joined cell's furthest atom, of Cl, moved 0.80 Å)", "in the same DFT with Cr₃C ending in Cr₂C₂, Cr₂ at 1.3 Å, Cr₂ at 2.0 Å, which ranks 0.41 J/m² behind: electron barrier 1.78 eV, hole barrier 4.50 eV, dipole −0.12 eV and work of separation 0.66 J/m², with a bare work function of 4.04 eV for Cr₃C and Cr–Cl nearest across (its joined cell's furthest atom, of Cl, moved 0.77 Å)"], "bonding": "shortest distance across 2.31 Å (Cr–Cl, the film's atom first); contacts within 1.17 times their covalent radii and 0.7 Å of both atoms' shortest: Cr–Cl 8.7 per nm² at 2.31–2.51 Å, Cr–Ac 5.8 per nm² at 3.87–3.88 Å", "structure": {"cell_A": [[4.552, 0.0, 0.0], [0.0, 15.219, 0.0], [0.0, 0.0, 44.8]], "symbols": "Cl Cl Ac Cl Cl Ac Cl Cl Cl Cl Ac Cl Cl Ac Cl Cl Cl Cl Ac Cl Cl Ac Cl Cl Cl Cl Ac Cl Cl Ac Cl Cl Cl Cl Ac Cl Cl Ac Cl Cl Cl Cl Ac Cl Cl Ac Cl Cl Cr Cr C C Cr Cr Cr Cr Cr Cr C C Cr Cr Cr Cr Cr Cr C C Cr Cr Cr Cr Cr Cr C C Cr Cr Cr Cr Cr Cr C C Cr Cr Cr Cr Cr Cr C C Cr Cr Cr Cr Cr Cr C C Cr Cr Cr Cr Cr Cr C C Cr Cr Cr Cr Cr Cr C C Cr Cr Cr Cr Cr Cr C C Cr Cr Cr Cr Cr Cr C C Cr Cr Cr Cr Cr Cr C C Cr Cr Cr Cr", "substrate_atoms": 48, "positions_from_the_learned_potential_A": [[1.14, 4.81, 6.69], [1.14, 1.81, 8.02], [3.42, 3.86, 8.38], [3.42, 6.85, 8.59], [1.14, 4.59, 10.23], [1.13, 7.62, 10.43], [3.42, 2.01, 10.74], [3.41, 6.41, 12.02], [1.14, 1.2, 13.16], [1.14, 5.6, 14.56], [3.41, 0.0, 14.79], [3.41, 3.0, 15.14], [1.14, 0.81, 16.64], [1.14, 3.8, 16.99], [3.41, 5.81, 17.21], [3.41, 2.61, 18.61], [1.14, 5.0, 19.76], [1.11, 1.8, 21.24], [3.36, 3.83, 21.34], [3.37, 6.9, 21.67], [1.07, 4.5, 23.09], [1.07, 7.55, 23.7], [3.32, 2.03, 24.09], [3.33, 5.85, 24.65], [1.14, 12.42, 6.69], [1.14, 9.42, 8.02], [3.42, 11.47, 8.38], [3.42, 14.46, 8.59], [1.14, 12.2, 10.23], [1.13, 0.01, 10.43], [3.42, 9.62, 10.74], [3.41, 14.02, 12.02], [1.14, 8.81, 13.16], [1.14, 13.21, 14.56], [3.41, 7.61, 14.79], [3.41, 10.61, 15.14], [1.14, 8.42, 16.64], [1.14, 11.41, 16.99], [3.41, 13.42, 17.21], [3.41, 10.21, 18.61], [1.14, 12.61, 19.76], [1.17, 9.41, 21.25], [3.46, 11.44, 21.34], [3.46, 14.51, 21.67], [1.21, 12.12, 23.1], [1.21, 15.17, 23.7], [3.52, 9.63, 24.1], [3.5, 13.47, 24.65], [1.61, 5.52, 38.11], [0.68, 2.98, 38.1], [2.46, 3.74, 38.07], [4.38, 1.21, 38.07], [2.98, 2.12, 37.1], [3.86, 4.66, 37.1], [1.56, 3.96, 36.2], [0.74, 1.42, 36.2], [3.02, 0.67, 35.01], [3.83, 3.21, 35.01], [2.01, 2.4, 34.97], [0.29, 4.93, 34.97], [0.74, 1.43, 33.71], [1.56, 3.97, 33.71], [3.84, 4.68, 32.97], [3.01, 2.14, 32.97], [1.55, 5.41, 31.7], [0.75, 2.87, 31.7], [2.6, 3.69, 31.7], [4.25, 1.15, 31.7], [2.99, 2.12, 30.45], [3.88, 4.64, 30.47], [1.61, 3.95, 29.67], [0.7, 1.43, 29.67], [3.01, 0.67, 28.38], [3.86, 3.18, 28.36], [1.98, 2.39, 28.44], [0.32, 4.91, 28.49], [0.71, 1.39, 27.16], [1.64, 3.97, 27.19], [4.1, 4.7, 26.51], [2.78, 2.05, 26.44], [1.61, 10.59, 38.11], [0.68, 8.05, 38.1], [2.46, 8.82, 38.07], [4.38, 6.28, 38.07], [2.98, 7.19, 37.1], [3.86, 9.73, 37.1], [1.56, 9.03, 36.2], [0.74, 6.49, 36.2], [3.02, 5.75, 35.01], [3.83, 8.28, 35.01], [2.01, 7.47, 34.97], [0.29, 10.01, 34.97], [0.74, 6.5, 33.71], [1.56, 9.04, 33.71], [3.84, 9.75, 32.97], [3.01, 7.21, 32.97], [1.55, 10.48, 31.7], [0.75, 7.94, 31.7], [2.6, 8.76, 31.7], [4.25, 6.23, 31.7], [3.0, 7.21, 30.47], [3.86, 9.73, 30.45], [1.59, 9.04, 29.67], [0.71, 6.49, 29.69], [3.02, 5.72, 28.45], [3.84, 8.28, 28.39], [2.01, 7.48, 28.5], [0.32, 10.0, 28.44], [0.7, 6.5, 27.24], [1.59, 9.0, 27.16], [4.07, 9.65, 26.45], [2.79, 6.97, 26.56], [1.61, 0.44, 38.11], [0.68, 13.13, 38.1], [2.46, 13.89, 38.07], [4.38, 11.35, 38.07], [2.98, 12.27, 37.1], [3.86, 14.8, 37.1], [1.56, 14.11, 36.2], [0.74, 11.57, 36.2], [3.02, 10.82, 35.01], [3.83, 13.36, 35.01], [2.01, 12.55, 34.97], [0.29, 15.08, 34.97], [0.74, 11.58, 33.71], [1.56, 14.12, 33.71], [3.84, 14.82, 32.97], [3.01, 12.29, 32.97], [1.55, 0.33, 31.7], [0.75, 13.02, 31.7], [2.6, 13.84, 31.7], [4.25, 11.3, 31.7], [2.97, 12.25, 30.47], [3.85, 14.82, 30.47], [1.58, 14.1, 29.69], [0.69, 11.56, 29.68], [2.99, 10.78, 28.36], [3.83, 13.33, 28.45], [1.99, 12.51, 28.49], [0.29, 15.09, 28.5], [0.67, 11.58, 27.2], [1.6, 14.11, 27.25], [4.06, 14.6, 26.56], [2.76, 12.32, 26.51]], "relaxed_positions_A": [[1.14, 4.81, 6.69], [1.14, 1.81, 8.02], [3.42, 3.86, 8.38], [3.42, 6.85, 8.59], [1.14, 4.59, 10.23], [1.13, 7.62, 10.43], [3.42, 2.01, 10.74], [3.41, 6.41, 12.02], [1.14, 1.2, 13.16], [1.14, 5.6, 14.56], [3.41, 0.0, 14.79], [3.41, 3.0, 15.14], [1.14, 0.81, 16.64], [1.14, 3.8, 16.99], [3.41, 5.81, 17.21], [3.41, 2.61, 18.61], [1.14, 5.0, 19.76], [1.1, 1.81, 21.26], [3.39, 3.84, 21.35], [3.43, 6.87, 21.69], [1.11, 4.55, 23.11], [1.19, 7.57, 23.7], [3.28, 2.01, 24.08], [3.44, 5.93, 24.72], [1.14, 12.42, 6.69], [1.14, 9.42, 8.02], [3.42, 11.47, 8.38], [3.42, 14.46, 8.59], [1.14, 12.2, 10.23], [1.13, 0.01, 10.43], [3.42, 9.62, 10.74], [3.41, 14.02, 12.02], [1.14, 8.81, 13.16], [1.14, 13.21, 14.56], [3.41, 7.61, 14.79], [3.41, 10.61, 15.14], [1.14, 8.42, 16.64], [1.14, 11.41, 16.99], [3.41, 13.42, 17.21], [3.41, 10.21, 18.61], [1.14, 12.61, 19.76], [1.18, 9.42, 21.26], [3.44, 11.45, 21.35], [3.41, 14.48, 21.69], [1.17, 12.16, 23.11], [1.1, 15.18, 23.69], [3.56, 9.62, 24.08], [3.4, 13.55, 24.72], [1.61, 5.5, 38.25], [0.67, 2.97, 38.24], [2.46, 3.73, 38.21], [4.38, 1.19, 38.2], [2.98, 2.11, 37.24], [3.86, 4.64, 37.24], [1.56, 3.94, 36.34], [0.73, 1.41, 36.34], [3.02, 0.66, 35.15], [3.82, 3.2, 35.15], [2.01, 2.38, 35.11], [0.29, 4.92, 35.11], [0.74, 1.41, 33.85], [1.56, 3.95, 33.85], [3.84, 4.66, 33.11], [3.01, 2.12, 33.11], [1.55, 5.39, 31.84], [0.74, 2.86, 31.84], [2.59, 3.67, 31.84], [4.25, 1.14, 31.84], [3.01, 2.12, 30.57], [3.84, 4.65, 30.58], [1.57, 3.9, 29.8], [0.73, 1.38, 29.78], [3.03, 0.64, 28.44], [3.84, 3.15, 28.47], [1.99, 2.36, 28.58], [0.3, 4.88, 28.62], [0.73, 1.37, 27.28], [1.62, 3.95, 27.31], [4.08, 4.68, 26.65], [2.74, 2.12, 26.53], [1.61, 10.57, 38.25], [0.67, 8.04, 38.24], [2.46, 8.8, 38.21], [4.38, 6.27, 38.2], [2.98, 7.18, 37.24], [3.86, 9.72, 37.24], [1.56, 9.02, 36.34], [0.73, 6.48, 36.34], [3.02, 5.73, 35.15], [3.82, 8.27, 35.15], [2.01, 7.46, 35.11], [0.29, 9.99, 35.11], [0.74, 6.49, 33.85], [1.56, 9.03, 33.85], [3.84, 9.74, 33.11], [3.01, 7.2, 33.11], [1.55, 10.46, 31.84], [0.74, 7.93, 31.84], [2.59, 8.75, 31.84], [4.25, 6.21, 31.84], [3.02, 7.2, 30.58], [3.83, 9.73, 30.57], [1.57, 8.99, 29.78], [0.71, 6.45, 29.81], [3.02, 5.68, 28.56], [3.81, 8.25, 28.44], [2.02, 7.43, 28.64], [0.3, 9.97, 28.58], [0.67, 6.52, 27.4], [1.56, 8.98, 27.28], [4.1, 9.73, 26.53], [2.72, 6.96, 26.66], [1.61, 0.43, 38.25], [0.67, 13.11, 38.24], [2.46, 13.87, 38.21], [4.38, 11.34, 38.2], [2.98, 12.25, 37.24], [3.86, 14.79, 37.24], [1.56, 14.09, 36.34], [0.73, 11.55, 36.34], [3.02, 10.8, 35.15], [3.82, 13.34, 35.15], [2.01, 12.53, 35.11], [0.29, 15.07, 35.11], [0.74, 11.56, 33.85], [1.56, 14.1, 33.85], [3.84, 14.81, 33.11], [3.01, 12.27, 33.11], [1.55, 0.32, 31.84], [0.74, 13.0, 31.84], [2.59, 13.82, 31.84], [4.25, 11.28, 31.84], [3.0, 12.26, 30.58], [3.82, 14.81, 30.58], [1.58, 14.06, 29.81], [0.72, 11.51, 29.8], [3.0, 10.76, 28.47], [3.82, 13.29, 28.56], [1.99, 12.49, 28.62], [0.27, 15.04, 28.64], [0.67, 11.56, 27.31], [1.62, 14.13, 27.4], [4.13, 14.57, 26.66], [2.76, 12.29, 26.65]], "largest_force_eV_per_A": 0.057}, "run_times": ["structure search with the learned potential PET-MAD and D3 (144 atoms): 529 s on 16 vCPUs (AMD EPYC).", "r²SCAN+rVV10 potentials and edges of a bulk crystal in our DFT code (8 atoms): 9 s on 16 vCPUs (Intel Xeon).", "HSE06 band edges of a bulk crystal in our DFT code (8 atoms): 82 s on 16 vCPUs (AMD EPYC).", "r²SCAN+rVV10 relaxation of a slab in our DFT code, 6 runs (48 to 144 atoms): 290 to 4,692 s each on 16 vCPUs (AMD EPYC).", "r²SCAN+rVV10 single point of a slab in our DFT code, 4 runs (48 to 144 atoms): 184 to 2,130 s each on 16 vCPUs (AMD EPYC, Intel Xeon).", "r²SCAN+rVV10 relaxation of a slab in our DFT code, 3 runs (96 atoms): 112 to 388 s each on 16 vCPUs (AMD EPYC).", "r²SCAN+rVV10 single point of a slab in our DFT code, 3 runs (96 atoms): 49 to 145 s each on 16 vCPUs (AMD EPYC)."]}